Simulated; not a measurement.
{"material": "P6₃/mmc Ru(10-11) on 4H SiC(11-20)", "family": "metals on semiconductors and insulators", "design": {"substrate": "SiC 4H", "film": "Ru", "fit": 1}, "method": "One abrupt interface between two stoichiometric slabs in vacuum, at 0 K, with the film strained to the substrate. Indices are on the axes of each space group's standard setting. Each crystal was relaxed beforehand in r²SCAN+rVV10 in VASP. The learned potential PET-MAD ranked its faces and endings, and with D3 chose the arrangement, and but for magnetic metals and some other magnets set the film's thinning and inner displacements and each slab's far face, which DFT holds as they are. r²SCAN+rVV10 in our DFT code (PAW, 480 eV, dipole correction) relaxed up to 6 Å on each side of the interface, and the same atoms of each slab alone, for up to three pairs of endings. The values are those of the pair with the highest work of separation less the cost of its two cuts, which is the potential's less what the bare slabs gain in DFT. Band edges are those of the unstrained bulk crystals in HSE06, plus any spin–orbit shift from r²SCAN in VASP, lined up by the atoms' potentials in each slab's middle, and followed to the interface along any field there.", "check_against_measurements": {"summary": "The barriers were compared with published measurements on 249 pairs, whatever face was measured and with a pair's two barriers related by its measured gap, and were 0.45 eV off for electrons and 0.53 for holes (root mean square), with the largest misses on wide gaps. Their differences between two substrates under one metal beat predicting none, though for electrons only narrowly without the gaps of over 5 eV, but those between two metals on one substrate didn't: they were 0.44 eV off against 0.38, though 70% of those measured at 0.2 eV or more had the right sign. The works were compared with those of 62 pairs, mostly from liquid drops on ceramics or glass and then raised by 28% (the median by which the solid metals' calculated surface energies exceed their liquids' measured surface tensions), and were 0.76 J/m² too high on average, most of all on nitrides, SiC and diamond, and their differences were worse than predicting none (1.04 against 0.54 J/m²). The dipole is unchecked. Where two metals' barriers were calculated to differ by 0.65 eV or more, the measured difference was typically a third of that, so a ranking of metals is the calculation's, and may not hold in real contacts. The 25 electron barriers that were calculated at 0.6 eV or less, with 1.5 eV or more for holes, were 0.5 eV too low on average. About a fifth of the library was added after this comparison: most of its magnets, ordered alloys and semimetals, every crystal of over 24 atoms, and those with Pr, Nd or a noble gas. Eleven electron barriers with those metals, seven of them Cr's, were then 0.77 eV off, or 0.43 without Cr on BN, which was 2.2 eV too low. Three more were stopped unfinished.", "properties": {"electron barrier": {"bar": "missed, with an error in a change of substrate of 0.63 eV, against a bar of 0.40 and 1.31 for predicting no change", "least_change_taken_as_resolved": "0.65 eV"}, "hole barrier": {"bar": "missed, with an error in a change of substrate of 0.80 eV, against a bar of 0.40 and 1.71 for predicting no change", "least_change_taken_as_resolved": "0.8 eV"}}, "failed": {"a barrier's change between two metals on one substrate": "an error of 0.44 eV, against a bar of 0.40 and 0.38 for predicting no change", "work of separation": "an error in a change of 1.04 J/m², against a bar of 0.45 and 0.54 for predicting no change"}}, "known_limit": "Against measurements of liquid metals on crystals with a gap, this method's works of separation did worse than predicting no change. They are those of ideal, clean faces, and can be many times the measured ones, above all on diamond, SiC and nitrides.", "warnings": ["Nothing tests how far the two crystals would react in time, or whether this interface could be grown. Other faces, endings or oxygen contents can give very different values."], "caution": "Some of these results are doubtful; see the notes after them.", "substrate": {"formula": "SiC", "space_group": "P6_3mc (4H)", "lattice_lengths_A": [3.074, 3.074, 10.063], "face": "(11-20)", "cells_in_the_ending": 1, "outer_planes_before_relaxing": "Si₄C₄, Si₄C₄ at 1.5 Å", "on_the_relaxed_bare_face": "each element's outermost atom lies at a depth of 0.0 Å for C and 0.2 Å for Si", "hse06_gap_eV": 3.14, "r2scan_rvv10_gap_without_spin_orbit_coupling_eV": 2.57, "spin_orbit_coupling_included": false, "bare_ionisation_energy_eV": 6.57, "bare_electron_affinity_eV": 3.43}, "film": {"formula": "Ru", "space_group": "P6_3/mmc", "lattice_lengths_A": [2.699, 2.699, 4.267], "face": "(10-11)", "cells_in_the_ending": 1, "outer_planes_before_relaxing": "Ru, Ru at 0.3 Å, Ru at 2.1 Å, Ru at 2.4 Å", "note": "The lattice lengths are the unstrained crystal's, and the bare levels the strained film's.", "bare_work_function_eV": 5.04}, "fit": "4 cells of Ru(10-11) on 1 of SiC(11-20), with [1-210] along [1-100], in 53.6 Å² and 144 atoms; the film is strained by +3.4% and −1.4% in the plane and −0.6% along its normal", "values": {"electron_barrier_eV": 1.39, "hole_barrier_eV": 1.75, "work_of_separation_J_per_m2": 4.33, "shortest_distance_across_A": 2.05, "interface_dipole_eV": 0.21}, "standard_errors": {}, "definitions": {"electron_barrier_eV": "The substrate's conduction edge less the Fermi level.", "hole_barrier_eV": "The Fermi level less the substrate's valence edge.", "work_of_separation_J_per_m2": "The energy to part the interface into two relaxed slabs, with the film still strained.", "shortest_distance_across_A": "The shortest distance between an atom of the substrate and one of the film.", "interface_dipole_eV": "How far joining raises the film's levels against the substrate's, from where a common vacuum level puts them."}, "search": ["the learned potential PET-MAD, with D3's dispersion, relaxed 32 placings, and has a work of separation of 4.33 J/m² for this one", "SiC ends, before relaxing and in one cell of its face, in Si₄C₄, Si₄C₄ at 1.5 Å", "Ru ends, before relaxing and in one cell of its face, in Ru, Ru at 0.3 Å, Ru at 2.1 Å, Ru at 2.4 Å"], "other_endings": [], "bonding": "shortest distance across 2.05 Å (Ru–C, the film's atom first); contacts within 1.17 times their covalent radii and 0.7 Å of both atoms' shortest: Ru–C 18.7 per nm² at 2.05–2.47 Å, Ru–Si 18.7 per nm² at 2.35–2.43 Å", "structure": {"cell_A": [[5.324, 0.0, 0.0], [0.0, 10.063, 0.0], [0.0, 0.0, 43.2]], "symbols": "Si Si Si Si C C C C Si Si Si Si C C C C Si Si Si Si C C C C Si Si Si Si C C C C Si Si Si Si C C C C Si Si Si Si C C C C Si Si Si Si C C C C Si Si Si Si C C C C Si Si Si Si C C C C Si Si Si Si C C C C Si Si Si Si C C C C Si Si Si Si C C C C Ru Ru Ru Ru Ru Ru Ru Ru Ru Ru Ru Ru Ru Ru Ru Ru Ru Ru Ru Ru Ru Ru Ru Ru Ru Ru Ru Ru Ru Ru Ru Ru Ru Ru Ru Ru Ru Ru Ru Ru Ru Ru Ru Ru Ru Ru Ru Ru", "substrate_atoms": 96, "positions_from_the_learned_potential_A": [[2.85, 0.12, 7.36], [2.47, 5.15, 7.37], [1.08, 2.62, 7.39], [4.24, 7.65, 7.39], [2.64, 1.85, 7.12], [2.68, 6.88, 7.13], [0.9, 4.35, 7.2], [4.42, 9.38, 7.2], [0.02, 10.05, 8.64], [5.3, 5.02, 8.64], [3.54, 2.51, 8.61], [1.78, 7.54, 8.61], [5.3, 1.87, 8.66], [0.02, 6.9, 8.66], [3.55, 4.39, 8.66], [1.77, 9.42, 8.66], [2.67, 10.06, 10.22], [2.65, 5.03, 10.22], [0.88, 2.52, 10.23], [4.44, 7.55, 10.23], [2.66, 1.89, 10.2], [2.66, 6.92, 10.2], [0.87, 4.41, 10.21], [4.45, 9.44, 10.21], [0.0, 10.06, 11.75], [5.32, 5.03, 11.75], [3.55, 2.51, 11.74], [1.78, 7.54, 11.74], [5.32, 1.88, 11.75], [0.0, 6.91, 11.75], [3.55, 4.41, 11.75], [1.78, 9.44, 11.75], [2.66, 10.06, 13.28], [2.66, 5.03, 13.28], [0.89, 2.52, 13.28], [4.44, 7.55, 13.28], [2.66, 1.88, 13.28], [2.66, 6.92, 13.28], [0.89, 4.41, 13.28], [4.44, 9.44, 13.28], [0.0, 10.06, 14.82], [0.0, 5.03, 14.82], [3.55, 2.52, 14.82], [1.77, 7.55, 14.82], [0.0, 1.88, 14.82], [0.0, 6.92, 14.82], [3.55, 4.41, 14.82], [1.77, 9.44, 14.82], [2.66, 10.06, 16.36], [2.66, 5.03, 16.36], [0.89, 2.52, 16.36], [4.44, 7.55, 16.36], [2.66, 1.88, 16.36], [2.66, 6.92, 16.36], [0.89, 4.41, 16.36], [4.44, 9.44, 16.36], [0.0, 10.06, 17.89], [0.0, 5.03, 17.89], [3.55, 2.52, 17.89], [1.77, 7.55, 17.89], [0.0, 1.88, 17.89], [0.0, 6.92, 17.89], [3.55, 4.41, 17.89], [1.77, 9.44, 17.89], [2.66, 10.06, 19.43], [2.66, 5.03, 19.43], [0.9, 2.51, 19.43], [4.43, 7.55, 19.43], [2.67, 1.88, 19.42], [2.66, 6.91, 19.42], [0.89, 4.41, 19.43], [4.44, 9.44, 19.43], [0.01, 10.06, 20.96], [5.31, 5.02, 20.96], [3.58, 2.52, 20.93], [1.75, 7.55, 20.94], [0.02, 1.88, 20.99], [5.31, 6.91, 20.99], [3.55, 4.4, 20.96], [1.77, 9.43, 20.96], [2.67, 10.04, 22.51], [2.65, 5.01, 22.51], [0.95, 2.52, 22.5], [4.38, 7.55, 22.5], [2.69, 1.85, 22.42], [2.64, 6.89, 22.42], [0.9, 4.39, 22.46], [4.43, 9.43, 22.46], [5.29, 9.69, 24.1], [0.04, 4.66, 24.09], [3.35, 2.42, 24.04], [1.98, 7.45, 24.04], [0.54, 2.19, 24.33], [4.78, 7.22, 24.34], [3.54, 4.37, 24.03], [1.79, 9.4, 24.02], [0.67, 2.66, 36.08], [4.66, 0.39, 35.8], [0.67, 8.85, 34.15], [0.67, 1.51, 33.84], [4.66, 10.04, 32.1], [4.66, 2.7, 31.77], [0.67, 1.16, 30.1], [4.65, 8.91, 29.74], [4.65, 2.37, 28.05], [0.64, 0.04, 27.74], [4.67, 8.46, 26.01], [4.6, 1.22, 25.63], [2.0, 7.7, 36.08], [0.67, 5.43, 35.8], [2.0, 3.82, 34.15], [2.0, 6.54, 33.84], [0.67, 5.01, 32.1], [0.67, 7.73, 31.77], [2.0, 6.2, 30.08], [0.67, 3.87, 29.74], [0.68, 7.4, 28.05], [1.97, 5.05, 27.73], [0.66, 3.43, 26.01], [0.72, 6.25, 25.63], [3.33, 2.66, 36.08], [2.0, 0.39, 35.8], [3.33, 8.85, 34.15], [3.33, 1.51, 33.84], [2.0, 10.04, 32.1], [2.0, 2.7, 31.77], [3.33, 1.17, 30.09], [2.0, 8.91, 29.75], [2.01, 2.32, 28.03], [3.35, 0.02, 27.73], [2.02, 8.6, 26.12], [1.92, 1.16, 25.56], [4.66, 7.7, 36.08], [3.33, 5.43, 35.8], [4.66, 3.82, 34.15], [4.66, 6.54, 33.84], [3.33, 5.01, 32.1], [3.33, 7.73, 31.77], [4.67, 6.19, 30.1], [3.33, 3.88, 29.75], [3.31, 7.35, 28.03], [4.69, 5.07, 27.74], [3.3, 3.57, 26.12], [3.4, 6.19, 25.57]], "relaxed_positions_A": [[2.85, 0.12, 7.36], [2.47, 5.15, 7.37], [1.08, 2.62, 7.39], [4.24, 7.65, 7.39], [2.64, 1.85, 7.12], [2.68, 6.88, 7.13], [0.9, 4.35, 7.2], [4.42, 9.38, 7.2], [0.02, 10.05, 8.64], [5.3, 5.02, 8.64], [3.54, 2.51, 8.61], [1.78, 7.54, 8.61], [5.3, 1.87, 8.66], [0.02, 6.9, 8.66], [3.55, 4.39, 8.66], [1.77, 9.42, 8.66], [2.67, 10.06, 10.22], [2.65, 5.03, 10.22], [0.88, 2.52, 10.23], [4.44, 7.55, 10.23], [2.66, 1.89, 10.2], [2.66, 6.92, 10.2], [0.87, 4.41, 10.21], [4.45, 9.44, 10.21], [0.0, 10.06, 11.75], [5.32, 5.03, 11.75], [3.55, 2.51, 11.74], [1.78, 7.54, 11.74], [5.32, 1.88, 11.75], [0.0, 6.91, 11.75], [3.55, 4.41, 11.75], [1.78, 9.44, 11.75], [2.66, 10.06, 13.28], [2.66, 5.03, 13.28], [0.89, 2.52, 13.28], [4.44, 7.55, 13.28], [2.66, 1.88, 13.28], [2.66, 6.92, 13.28], [0.89, 4.41, 13.28], [4.44, 9.44, 13.28], [0.0, 10.06, 14.82], [0.0, 5.03, 14.82], [3.55, 2.52, 14.82], [1.77, 7.55, 14.82], [0.0, 1.88, 14.82], [0.0, 6.92, 14.82], [3.55, 4.41, 14.82], [1.77, 9.44, 14.82], [2.66, 10.06, 16.36], [2.66, 5.03, 16.36], [0.89, 2.52, 16.36], [4.44, 7.55, 16.36], [2.66, 1.88, 16.36], [2.66, 6.92, 16.36], [0.89, 4.41, 16.36], [4.44, 9.44, 16.36], [0.0, 10.06, 17.89], [0.0, 5.03, 17.89], [3.55, 2.52, 17.89], [1.77, 7.55, 17.89], [0.0, 1.88, 17.89], [0.0, 6.92, 17.89], [3.55, 4.41, 17.89], [1.77, 9.44, 17.89], [2.66, 10.06, 19.43], [2.66, 5.03, 19.43], [0.9, 2.51, 19.44], [4.43, 7.54, 19.44], [2.67, 1.88, 19.42], [2.65, 6.91, 19.42], [0.89, 4.41, 19.43], [4.44, 9.44, 19.43], [0.01, 10.06, 20.97], [5.32, 5.02, 20.97], [3.58, 2.51, 20.94], [1.75, 7.54, 20.94], [0.02, 1.87, 21.0], [5.31, 6.9, 21.0], [3.56, 4.4, 20.96], [1.77, 9.43, 20.96], [2.66, 10.03, 22.52], [2.67, 5.0, 22.52], [0.95, 2.52, 22.52], [4.37, 7.56, 22.52], [2.69, 1.85, 22.43], [2.63, 6.88, 22.43], [0.91, 4.39, 22.46], [4.41, 9.43, 22.46], [5.27, 9.66, 24.1], [0.05, 4.63, 24.1], [3.37, 2.41, 24.05], [1.95, 7.44, 24.05], [0.54, 2.22, 24.37], [4.78, 7.25, 24.37], [3.56, 4.35, 24.02], [1.76, 9.38, 24.02], [0.67, 2.67, 36.12], [4.66, 0.4, 35.83], [0.66, 8.85, 34.19], [0.67, 1.51, 33.88], [4.66, 10.05, 32.13], [4.66, 2.7, 31.81], [0.67, 1.18, 30.14], [4.65, 8.93, 29.76], [4.65, 2.38, 28.09], [0.65, 0.06, 27.76], [4.67, 8.49, 26.06], [4.62, 1.23, 25.66], [2.0, 7.7, 36.12], [0.67, 5.43, 35.83], [2.0, 3.82, 34.19], [2.0, 6.54, 33.88], [0.67, 5.02, 32.13], [0.67, 7.74, 31.81], [2.0, 6.22, 30.13], [0.68, 3.9, 29.76], [0.67, 7.41, 28.09], [1.98, 5.09, 27.77], [0.66, 3.46, 26.06], [0.71, 6.26, 25.66], [3.33, 2.67, 36.12], [2.0, 0.4, 35.83], [3.33, 8.85, 34.19], [3.33, 1.51, 33.88], [2.0, 10.05, 32.13], [2.0, 2.7, 31.81], [3.32, 1.19, 30.13], [2.0, 8.93, 29.78], [2.01, 2.34, 28.06], [3.35, 0.06, 27.77], [2.03, 8.63, 26.13], [1.93, 1.2, 25.59], [4.66, 7.7, 36.12], [3.33, 5.43, 35.83], [4.66, 3.82, 34.19], [4.66, 6.54, 33.88], [3.33, 5.02, 32.13], [3.33, 7.74, 31.81], [4.66, 6.21, 30.14], [3.33, 3.89, 29.78], [3.32, 7.37, 28.06], [4.68, 5.09, 27.76], [3.3, 3.6, 26.13], [3.4, 6.24, 25.59]], "largest_force_eV_per_A": 0.028}, "notes_on_the_results": {"warnings": ["The crystals have begun to react or mix, and the values include that. These atoms have lost at least half of their shortest bonds to their own crystal, and are bonded to the other: 2 C of SiC (from Si to Ru)."]}, "run_times": ["structure search with the learned potential PET-MAD and D3 (144 atoms): 462 s on 16 vCPUs (AMD EPYC).", "r²SCAN+rVV10 potentials and edges of a bulk crystal in our DFT code (8 atoms): 9 s on 16 vCPUs (AMD EPYC).", "HSE06 band edges of a bulk crystal in our DFT code (8 atoms): 6 s on 16 vCPUs (AMD EPYC).", "r²SCAN+rVV10 relaxation of a slab in our DFT code, 3 runs (48 to 144 atoms): 57 to 256 s each on 16 vCPUs (AMD EPYC).", "r²SCAN+rVV10 single point of a slab in our DFT code, 3 runs (48 to 144 atoms): 58 to 400 s each on 16 vCPUs (AMD EPYC, Intel Xeon)."]}